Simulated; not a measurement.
{"formula": "FrBiO3", "space_group": "R-3", "property": "Bader charges", "method": {"name": "r²SCAN, with Bader's analysis of the density", "program": "our DFT code", "known_error": "In our tests on over 100 crystals, our DFT code's and VASP's mean charges of an element differed by 0.01 e in the median, and by about 0.3 e at most, in perchlorates, where our DFT code's match a calculation with all the electrons."}, "notes": ["A Bader charge is not an oxidation state: in a salt it's usually smaller, and in an alloy it also counts how the atoms share the space.", "Our own script averages the atoms' charges, and gives any maximum of the density on a bond between two like atoms of a non-metal or metalloid to those atoms.", "The values leave out spin–orbit coupling.", "The remaining notes are on the crystal's structure and ground state.", "Nearly all the compounds of Fr from which the hull is built are copies of like elements' compounds, so a missing competing phase is likelier than usual.", "The gap in r²SCAN is typically 20 to 30% too narrow, by our tests."], "values": {"mean_charges_e": {"Fr": 0.89, "Bi": 2.53, "O": -1.14}, "mean_basin_volumes_Å3": {"Fr": 39.3, "Bi": 13.8, "O": 17.3}}, "structure": {"cell": {"a": 5.797, "c": 22.419}, "sites": [["Fr", "6c", 0, 0, 0.1263], ["Bi", "6c", 0, 0, 0.3341], ["O", "18f", 0.002, 0.4183, 0.9448]], "relaxed_in": "r²SCAN", "starting_structure": "a guess, made by putting other elements into another crystal's structure, with its cell estimated from like compounds, by learned potentials and a fit to DFT's volumes"}, "ground_state": {"method": "r²SCAN", "program": "our DFT code", "energy_above_hull_meV_per_atom": 0, "magnetic_order": "none"}, "notes_on_the_results": {"notes": ["The basins leave out 4% of the cell, where the density is under 0.001 electrons per bohr³."]}, "run_times": {"this_property": ["Our DFT code, r²SCAN single point with Bader charges (10 atoms, 196 k-points): 35 s on 4 vCPUs (Intel Xeon)."]}}